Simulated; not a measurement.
{"property": "how strain changes a point defect's energies", "host": "germanium", "formula": "Ge", "defect": "S on a site of Ge paired with a vacancy of Ge", "symbol": "S_Ge–v_Ge", "method": "Plane-wave PAW DFT, in a supercell of 256 sites with one k-point away from Γ, Gaussian smearing of 0.01 eV and no symmetry, at 0 K and without vibrations, dispersion or spin–orbit coupling. Each charge starts from its own lowest site, structure and spin, which a search of many sites, rebonded shapes and random moves had found in r²SCAN and HSE06, without strain and with an older build. Other low shapes or spins were tried again here, and any that came lower was taken. HSE06 relaxed the atoms to 0.005 eV/Å without strain, and to 0.01 at each strain of the series. DD-r²SCAN and r²SCAN each moved the atoms again, without strain. Each method has its own lattice and elastic constants, and its cutoff's middle is 390 eV in HSE06, 450 eV in DD-r²SCAN and 450 eV in r²SCAN. DD-r²SCAN is a dielectric-dependent global hybrid on r²SCAN, whose 5.8% of exact exchange is the inverse of r²SCAN's optical permittivity. Each relaxed cell was searched for lower electronic states, with an open shell's net spin held. A strained one starts from the unstrained structure and magnetic order, so another form may come lower under strain. Dipoles come from the stress less the perfect supercell's, averaged over the defect's own symmetry. Charged formation energies have Kumagai and Oba's correction, with r²SCAN's static permittivity and its slope in the strain. Their dipoles take the band edge's own slope, in place of the program's estimated offset.", "known_error": "Against measurements, and as a share of their mean size, HSE06 missed the volumes of 12 dopants in Si, Ge, GaAs and diamond by 20% on average, the pressure shifts of 16 levels in Si, Ge, GaAs and InP by 19%, and the traceless dipoles of 6 defects in Si and diamond by 26%, with every clear sign right. Most of those levels' shifts are largely the band's own. No other host was checked, and so no oxide or nitride.", "definitions": "Strain and stress are positive in tension. The conventional cell's a lies along x and its b in the plane of x and y, and tensors are listed as xx, yy, zz, yz, xz and xy. The elastic dipole is minus the formation energy's slope in the strain, with the atoms' chemical potentials fixed. The relaxation volume is that energy's slope in the pressure, where 1 Å³ is 6.24 meV/GPa. It's the crystal's change of volume at a fixed number of sites. An atom's listed neighbours are only its nearest, and may leave out bonds that are over about a tenth longer. So these volumes and the series leave out the new site that a vacancy's atom may take elsewhere, which its formation volume and enthalpy would include. A charged defect's values depend on where its electrons go, and have the Fermi level tied to the valence band's top unless they name the conduction band. Where a strain splits either edge, dipoles and slopes take its mean, while the series takes the highest valence state and the lowest conduction one. Germanium's gap and conduction edge are taken at L, as in the real crystal, though a method can put Γ lower. Under biaxial strain the crystal is a film on the named plane with a free face, and under uniaxial stress a bar along the named direction with free sides, both by linear elasticity. Slopes are for the printed orientation under each equivalent plane or direction. The series takes at each sign the one that lowers the energy most, as if the defect could turn. Each charge is oriented and turned by itself, so the difference of two charges' printed slopes needn't be a level's.", "notes": ["In this host relaxation volumes, and the slopes that follow from them, depend on the supercell's size. In r²SCAN a larger supercell changed 9 of 13 tested states' relaxation volumes in this host by 12 to 36%.", "At the charge 0: Another spin lay close in the search, so the spin is uncertain.", "By the search it can also take the charge -2, at which it wasn't strained."], "host_crystal": {"space_group": "Fd-3m", "a_b_c_Å": {"HSE06": [5.686, 5.686, 5.686], "DD-r²SCAN": [5.667, 5.667, 5.667], "r²SCAN": [5.676, 5.676, 5.676]}, "volume_per_atom_Å3": {"HSE06": 22.98, "DD-r²SCAN": 22.75, "r²SCAN": 22.86}, "bulk_modulus_GPa": {"HSE06": 72, "DD-r²SCAN": 74, "r²SCAN": 72}, "elastic_constants_in_HSE06_GPa": {"C11": 128, "C12": 44, "C44": 68}, "band_gap_eV": {"HSE06": 0.74, "DD-r²SCAN": 0.67, "r²SCAN": 0.43}, "gap_under_pressure_meV_per_GPa": {"HSE06": 50.6, "DD-r²SCAN": 48.3, "r²SCAN": 46.5}, "dipole_to_add_per_unit_charge_for_the_conduction_band_in_HSE06_eV": [3.7, 3.7, 3.7, 0.0, 0.0, 0.0]}, "states": [{"charge": 1, "net_spin_μB": 1, "structure_in_HSE06": {"point_group_within_0.04_Å": "m", "in_words": "One S has 3 Ge at 2.41 to 2.42 Å, and lies 0.16 Å from a site of Ge, which in the perfect crystal has 4 neighbours at a mean 2.46 Å. A site of Ge, which in the perfect crystal has 4 neighbours at a mean 2.46 Å, is empty, with 2 Ge at 2.11 Å, 1 Ge at 2.29 Å and 1 S at 2.62 Å from its middle. The host's other largest moves are Ge by 0.42 Å and Ge by 0.42 Å. The largest moments, in μB, are 0.34 on Ge.", "nearest_atoms_Å": ["S -0.76 -0.76 0.76", "Ge 2.13 1.93 0.34", "Ge 2.13 -0.34 -1.92", "Ge -0.52 2.10 -2.10", "Ge -2.13 -2.12 -0.69", "Ge -2.13 0.69 2.12", "Ge 0.70 -2.12 2.12"]}, "Bader_charges_and_volumes_in_HSE06": "S -0.83 e and 28.8 Å³", "elastic_dipole_eV": {"HSE06": [-3.0, -8.5, -8.5, -9.3, -3.6, 3.6], "DD-r²SCAN": [-3.2, -8.2, -8.2, -8.9, -3.6, 3.6], "r²SCAN": [-3.6, -7.9, -7.9, -8.4, -3.7, 3.7]}, "relaxation_volume_Å3": {"HSE06": -14.8, "DD-r²SCAN": -14.1, "r²SCAN": -14.4}, "relaxation_volume_with_the_Fermi_level_at_the_conduction_band_Å3": {"HSE06": -6.7, "DD-r²SCAN": -6.4, "r²SCAN": -7.0}, "slopes_of_the_formation_energy": {"meV_per_%_of_biaxial_strain": {"(0 0 1), (0 1 0)": {"HSE06": 56, "DD-r²SCAN": 56, "r²SCAN": 60}, "(1 0 0)": {"HSE06": 149, "DD-r²SCAN": 141, "r²SCAN": 132}}, "meV_per_%_of_strain_under_uniaxial_stress": {"[1 1 0], [1 0 -1]": {"HSE06": -10, "DD-r²SCAN": -9, "r²SCAN": -9}, "[1 -1 0], [1 0 1]": {"HSE06": 65, "DD-r²SCAN": 65, "r²SCAN": 67}, "[0 1 1]": {"HSE06": 168, "DD-r²SCAN": 160, "r²SCAN": 151}, "[0 1 -1]": {"HSE06": -22, "DD-r²SCAN": -21, "r²SCAN": -21}}}}, {"charge": 0, "net_spin_μB": 2, "structure_in_HSE06": {"point_group_within_0.04_Å": "3m", "in_words": "One S has 3 Ge at 2.42 Å, and lies 0.16 Å from a site of Ge, which in the perfect crystal has 4 neighbours at a mean 2.46 Å. A site of Ge, which in the perfect crystal has 4 neighbours at a mean 2.46 Å, is empty, with 3 Ge at 2.12 Å and 1 S at 2.62 Å from its middle. The host's other largest moves are Ge by 0.36 Å, Ge by 0.35 Å and Ge by 0.35 Å. The largest moments, in μB, are 0.26 on Ge, 0.26 on Ge and 0.25 on Ge.", "nearest_atoms_Å": ["S -0.76 0.76 0.76", "Ge 2.01 0.39 -2.02", "Ge -0.40 -2.02 -2.02", "Ge 2.02 -2.02 0.40", "Ge -2.12 2.12 -0.70", "Ge -2.12 -0.70 2.12", "Ge 0.70 2.12 2.12"]}, "Bader_charges_and_volumes_in_HSE06": "S -0.83 e and 28.5 Å³", "elastic_dipole_eV": {"HSE06": [-6.9, -6.9, -6.9, 4.2, -4.2, -4.2], "DD-r²SCAN": [-6.9, -6.9, -6.9, 4.0, -4.0, -4.0], "r²SCAN": [-6.8, -6.8, -6.8, 4.0, -4.0, -4.0]}, "relaxation_volume_Å3": {"HSE06": -15.4, "DD-r²SCAN": -15.0, "r²SCAN": -15.3}, "slopes_of_the_formation_energy": {"meV_per_%_of_biaxial_strain": {"(0 0 1), (0 1 0), (1 0 0)": {"HSE06": 91, "DD-r²SCAN": 90, "r²SCAN": 89}}, "meV_per_%_of_strain_under_uniaxial_stress": {"[1 1 0], [1 0 1], [0 1 -1]": {"HSE06": 87, "DD-r²SCAN": 85, "r²SCAN": 85}, "[1 -1 0], [1 0 -1], [0 1 1]": {"HSE06": 2, "DD-r²SCAN": 3, "r²SCAN": 3}}}}, {"charge": -1, "net_spin_μB": 1, "structure_in_HSE06": {"point_group_within_0.04_Å": "m", "in_words": "One S has 3 Ge at 2.42 Å, and lies 0.16 Å from a site of Ge, which in the perfect crystal has 4 neighbours at a mean 2.46 Å. A site of Ge, which in the perfect crystal has 4 neighbours at a mean 2.46 Å, is empty, with 3 Ge at 2.02 to 2.04 Å and 1 S at 2.62 Å from its middle. The host's other largest moves are Ge by 0.45 Å, Ge by 0.45 Å and Ge by 0.44 Å. The largest moments, in μB, are 0.17 on Ge and 0.16 on Ge.", "nearest_atoms_Å": ["S -0.76 0.76 0.76", "Ge 1.93 0.39 -1.94", "Ge -0.34 -2.05 -1.90", "Ge 1.89 -2.05 0.34", "Ge -2.10 2.12 -0.71", "Ge -2.11 -0.72 2.11", "Ge 0.71 2.12 2.10"]}, "Bader_charges_and_volumes_in_HSE06": "S -0.83 e and 28.1 Å³", "elastic_dipole_eV": {"HSE06": [-8.9, -4.9, -8.9, 1.6, -6.2, -1.6], "DD-r²SCAN": [-8.8, -4.9, -8.8, 1.4, -6.0, -1.4], "r²SCAN": [-8.6, -4.9, -8.6, 1.5, -5.9, -1.5]}, "relaxation_volume_Å3": {"HSE06": -16.8, "DD-r²SCAN": -16.3, "r²SCAN": -16.4}, "relaxation_volume_with_the_Fermi_level_at_the_conduction_band_Å3": {"HSE06": -25.0, "DD-r²SCAN": -24.0, "r²SCAN": -23.9}, "slopes_of_the_formation_energy": {"meV_per_%_of_biaxial_strain": {"(0 0 1), (1 0 0)": {"HSE06": 76, "DD-r²SCAN": 75, "r²SCAN": 75}, "(0 1 0)": {"HSE06": 145, "DD-r²SCAN": 142, "r²SCAN": 138}}, "meV_per_%_of_strain_under_uniaxial_stress": {"[1 1 0], [0 1 -1]": {"HSE06": 54, "DD-r²SCAN": 52, "r²SCAN": 52}, "[1 -1 0], [0 1 1]": {"HSE06": 21, "DD-r²SCAN": 22, "r²SCAN": 22}, "[1 0 -1]": {"HSE06": 8, "DD-r²SCAN": 9, "r²SCAN": 8}, "[1 0 1]": {"HSE06": 134, "DD-r²SCAN": 131, "r²SCAN": 127}}}}], "levels": [{"transition": "(+1/0)", "notes": ["In DD-r²SCAN and r²SCAN it lies outside the gap."], "above_the_valence_band_eV": {"HSE06": 0.03, "DD-r²SCAN": -0.01, "r²SCAN": -0.09}, "growth_of_its_distance_from_the_valence_band_meV_per_GPa": {"HSE06": -4, "DD-r²SCAN": -5, "r²SCAN": -5}, "growth_of_its_distance_from_the_conduction_band_meV_per_GPa": {"HSE06": 54, "DD-r²SCAN": 54, "r²SCAN": 52}}, {"transition": "(0/-1)", "above_the_valence_band_eV": {"HSE06": 0.31, "DD-r²SCAN": 0.27, "r²SCAN": 0.16}, "growth_of_its_distance_from_the_valence_band_meV_per_GPa": {"HSE06": -9, "DD-r²SCAN": -8, "r²SCAN": -7}, "growth_of_its_distance_from_the_conduction_band_meV_per_GPa": {"HSE06": 60, "DD-r²SCAN": 56, "r²SCAN": 54}}], "agreement_of_the_methods": "Each of the defect's volumes and slopes has 3 methods. Of the 23 that aren't close to zero, they agree on every sign, and their range is a median 5% of the largest size. They agree on the order of the charges' volumes.", "series_in_HSE06": {"hydrostatic_pressure": {"volume_change_%": [-1.5, 0.0, 1.5], "pressure_GPa": [1.13, 0.0, -1.04], "band_gap_eV": [0.796, 0.74, 0.686], "charge_+1": {"change_in_formation_energy_meV": [-112, 0, 89], "the_same_at_the_conduction_band_meV": [-56, 0, 35], "mean_distance_from_S_to_its_3_nearest_Ge_Å": [2.406, 2.416, 2.426], "mean_distance_from_an_empty_site_of_Ge_to_its_neighbours_Å": [2.238, 2.283, 2.33]}, "charge_0": {"change_in_formation_energy_meV": [-115, 0, 94], "mean_distance_from_S_to_its_3_nearest_Ge_Å": [2.406, 2.415, 2.425], "mean_distance_from_an_empty_site_of_Ge_to_its_neighbours_Å": [2.206, 2.247, 2.289]}, "charge_-1": {"change_in_formation_energy_meV": [-126, 0, 104], "mean_distance_from_S_to_its_3_nearest_Ge_Å": [2.404, 2.415, 2.425], "mean_distance_from_an_empty_site_of_Ge_to_its_neighbours_Å": [2.147, 2.182, 2.217]}, "(+1/0)_above_the_valence_band_eV": [0.032, 0.035, 0.039], "(0/-1)_above_the_valence_band_eV": [0.301, 0.311, 0.322]}, "biaxial_strain_on_(0 0 1)_unless_another_is_named": {"strain_%": [-2.0, -1.0, 0.0, 1.0, 2.0], "stress_GPa": [-3.05, -1.47, 0.0, 1.36, 2.62], "volume_change_per_unit_strain": 1.3, "band_gap_eV": [0.715, 0.735, 0.74, 0.598, 0.45], "rise_of_the_valence_top_beyond_its_mean_slope_meV": [101, 48, 0, 91, 179], "what_spin–orbit_coupling_would_add_to_that_rise_meV": [1, 0, 0, -35, -54], "charge_+1": {"plane": ["(1 0 0)", "(1 0 0)", null, "(0 0 1)", "(0 0 1)"], "change_in_formation_energy_meV": [-304, -128, 0, 126, 213], "the_same_at_the_conduction_band_meV": [-329, -133, 0, -17, -78], "mean_distance_from_S_to_its_3_nearest_Ge_Å": [2.4, 2.408, 2.416, 2.425, 2.434], "mean_distance_from_an_empty_site_of_Ge_to_its_neighbours_Å": [2.22, 2.25, 2.283, 2.325, 2.366]}, "charge_0": {"change_in_formation_energy_meV": [-268, -112, 0, 70, 103], "mean_distance_from_S_to_its_3_nearest_Ge_Å": [2.399, 2.407, 2.415, 2.424, 2.434], "mean_distance_from_an_empty_site_of_Ge_to_its_neighbours_Å": [2.181, 2.211, 2.247, 2.286, 2.324]}, "charge_-1": {"plane": ["(0 1 0)", "(0 1 0)", null, "(0 0 1)", "(0 0 1)"], "change_in_formation_energy_meV": [-472, -214, 0, -39, -108], "mean_distance_from_S_to_its_3_nearest_Ge_Å": [2.397, 2.406, 2.415, 2.424, 2.433], "mean_distance_from_an_empty_site_of_Ge_to_its_neighbours_Å": [2.127, 2.153, 2.182, 2.217, 2.248]}, "(+1/0)_above_the_valence_band_eV": [0.071, 0.051, 0.035, -0.021, -0.075], "notes": ["At +1% and +2%, (+1/0) lies in the valence band, so the charge +1 isn't stable in the gap there, though the supercell holds it."], "(0/-1)_above_the_valence_band_eV": [0.107, 0.209, 0.311, 0.202, 0.1]}, "uniaxial_stress_along_[1 1 0]_unless_another_is_named": {"strain_%": [-1.0, 0.0, 1.0], "stress_GPa": [-1.42, 0.0, 1.35], "volume_change_per_unit_strain": 0.64, "band_gap_eV": [0.639, 0.74, 0.616], "rise_of_the_valence_top_beyond_its_mean_slope_meV": [68, 0, 44], "what_spin–orbit_coupling_would_add_to_that_rise_meV": [-27, 0, -12], "charge_+1": {"direction": ["[0 1 1]", null, "[0 1 -1]"], "change_in_formation_energy_meV": [-115, 0, 15], "the_same_at_the_conduction_band_meV": [-217, 0, -110], "mean_distance_from_S_to_its_3_nearest_Ge_Å": [2.41, 2.416, 2.418], "mean_distance_from_an_empty_site_of_Ge_to_its_neighbours_Å": [2.268, 2.283, 2.299]}, "charge_0": {"direction": ["[1 1 0]", null, "[1 -1 0]"], "change_in_formation_energy_meV": [-98, 0, -6], "mean_distance_from_S_to_its_3_nearest_Ge_Å": [2.409, 2.415, 2.417], "mean_distance_from_an_empty_site_of_Ge_to_its_neighbours_Å": [2.229, 2.247, 2.263]}, "charge_-1": {"direction": ["[1 0 1]", null, "[1 0 -1]"], "change_in_formation_energy_meV": [-214, 0, -44], "mean_distance_from_S_to_its_3_nearest_Ge_Å": [2.408, 2.415, 2.417], "mean_distance_from_an_empty_site_of_Ge_to_its_neighbours_Å": [2.167, 2.182, 2.197]}, "(+1/0)_above_the_valence_band_eV": [0.051, 0.035, 0.014], "(0/-1)_above_the_valence_band_eV": [0.196, 0.311, 0.273]}}, "run_times": ["r²SCAN relaxation and search for lower states of the perfect supercell, in the DFT code (256 atoms): 252 s on 32 vCPUs (AMD EPYC).", "r²SCAN relaxation, in the DFT code, 4 runs (255 atoms): 431 to 919 s each on 32 vCPUs (AMD EPYC 9755).", "HSE06 relaxation and search for lower states of the perfect supercell, in the DFT code (256 atoms): 84 s on one H200.", "HSE06 relaxation and search for lower states, in the DFT code, 3 runs (255 atoms): 108 to 110 s each on one H100.", "HSE06 relaxations and searches for lower states under strain of the perfect supercell, in the DFT code, 10 runs (256 atoms): 146 to 286 s each on one H200.", "HSE06 relaxations and searches for lower states under strain, in the DFT code, 3 runs (255 atoms): 700 to 759 s each on one H100.", "r²SCAN relaxation, in the DFT code, 2 runs (255 atoms): 378 to 499 s each on 16 vCPUs (AMD EPYC 9755, Intel Xeon 6975P-C).", "HSE06 relaxation, in the DFT code, 2 runs (255 atoms): 28 to 46 s each on one H100.", "DD-r²SCAN relaxation and search for lower states of the perfect supercell, in the DFT code (256 atoms): 108 s on one H200.", "DD-r²SCAN relaxation and search for lower states, in the DFT code, 3 runs (255 atoms): 127 to 147 s each on one H100.", "r²SCAN relaxation and search for lower states, in the DFT code, 3 runs (255 atoms): 888 to 1,177 s each on 32 vCPUs (AMD EPYC 9755, Intel Xeon 6975P-C)."]}